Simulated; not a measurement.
{"step": "Cu(vtms)* → Cu* + vtms*", "abbreviations": {"vtms": "vinyltrimethylsilane, SiC5H12"}, "face": "θ-CuAl₂(101)", "method": "r²SCAN+rVV10 single points in two plane-wave PAW programs, our DFT code and VASP 6.6.1 (at 600 eV, mostly on its GW or hard potentials, with real-space projectors and from a rough start in RPBE), on a saddle and the minima on its two sides, as rev-vdW-DF2 made them from a learned potential's path. They share the slab of 72 atoms, the k-mesh and the smearing. Both values are without spin, so that they can be compared. rev-vdW-DF2 found no moment at the saddle, though r²SCAN may have a lower, magnetic state. The minima needn't be the lowest states of the reactants and products, and a star marks what is adsorbed. This tests the programs, and says nothing of the functional's own error.", "bonded": {"before": "Cu to 5 Al and 1 Cu; C to 1 Al (×2)", "top": "Cu to 5 Al and 1 Cu; C to 1 Al; C to 1 Al and 1 Cu", "after": "Cu to 5 Al and 2 Cu; C to 1 Al; C to 1 Al and 1 Cu"}, "top_above_the_minimum_before_it_eV": {"our DFT code": 0.509, "VASP": 0.506, "difference": "0.003 eV, 0.6% of their mean size"}, "top_above_the_minimum_after_it_eV": {"our DFT code": 0.225, "VASP": 0.222, "difference": "0.003 eV, 1.3% of their mean size"}, "run_times": ["r²SCAN+rVV10 single point on a slab in our DFT code, with a search for lower electronic states, 3 runs (91 atoms): 323 to 646 s each on 16 vCPUs (Intel Xeon)."]}